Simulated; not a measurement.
{"formula": "SrIn2N2", "space_group": "P6_3/mmc", "property": "lattice thermal conductivity", "of": {"temperature_K": 300}, "method": {"name": "the phonons' Boltzmann equation with three-phonon, four-phonon and isotope scattering, and wave-like tunnelling between branches, on forces from r²SCAN", "program": "The DFT code, phono3py 4.13 and FourPhonon 1.3, with our own scripts for the force constants", "known_error": "In our test of r²SCAN near 300 K on 44 crystals that are bonded in three dimensions, it lay typically 13% above single crystals' measured values and 50% above polycrystals', and one in ten was off by a factor of 2."}, "notes": ["The conductivity is a mean over directions, for the perfect lattice as it is at 0 K, whether or not that survives to this temperature.", "The force constants were fitted to the forces in 68 randomly displaced supercells, with Born charges found by perturbation theory with r²SCAN.", "The strongest bonds set the cubic forces' share, which says little of a loosely held atom.", "The carriers' medians are weighted by the heat that each mode carries, and that of the free path needn't be the product of the other two. These medians follow whichever modes still carry the heat, so more scattering can raise them.", "Branches are counted from the lowest at each wavevector.", "The phonons' mesh has 867 wavevectors, and a listed mode's share of the heat is that of all its equivalent wavevectors together. The modes nearest Γ also stand for the longer waves that the mesh misses, so their shares, and those of the lowest frequencies, depend on the mesh.", "Tunnelling between branches is in the conductivity, and is left out of the shares of the heat and of the medians.", "The grains' walls are taken to scatter every phonon. The values by axis within one grain include tunnelling.", "The crystal is taken as perfectly ordered, and any mixing of its elements on one kind of site, as in a solid solution, would usually lower the conductivity, and greatly if their masses differ widely.", "Wavevectors q are in the reciprocal axes of the conventional cell."], "structure": {"cell": {"a": 3.51, "c": 16.485}, "sites": [["Sr", "2a", 0, 0, 0], ["In", "4f", "1/3", "2/3", 0.1652], ["N", "4f", "1/3", "2/3", 0.6019]], "relaxed_in": "r²SCAN", "starting_structure": "a guess, made by putting other elements into another crystal's structure, and relaxing or resizing it with learned potentials"}, "values": {"conductivity_W_per_m_K": 15, "conductivity_by_axis_W_per_m_K": {"a": 17, "b": 17, "c": 10}, "isotopically_pure_conductivity_W_per_m_K": 15, "conductivity_in_100_nm_grains_W_per_m_K": 8.8, "conductivity_by_axis_within_one_100_nm_grain_W_per_m_K": {"a": 10, "b": 10, "c": 5.5}, "frequency_below_which_heat_is_carried_in_100_nm_grains_cm-1": {"50%": 108, "90%": 167}, "percent_of_heat_by_the_lowest_three_branches_in_100_nm_grains": 27, "lattice_thermal_diffusivity_mm2_per_s": 7.3, "isochoric_heat_capacity_MJ_per_m3_K": 2.03, "heat_carriers": {"median_free_path_nm": 41, "median_speed_km_per_s": 2.6, "median_lifetime_ps": 16, "percent_of_heat_capacity_that_carries_half_the_heat": 2.6}, "frequency_below_which_heat_is_carried_cm-1": {"50%": 79, "90%": 156}, "percent_of_heat_by_frequency_cm-1": {"0 to 20": 5, "20 to 40": 16, "40 to 60": 17, "60 to 80": 12, "80 to 100": 11, "100 to 120": 9, "120 to 140": 10, "140 to 160": 11, "160 to 180": 5, "over 180": 4}, "percent_of_heat_by_branch": {"1": 14, "2": 15, "3": 10, "4": 9, "5": 12, "6": 2, "7 to 30": 39}, "modes_that_carry_the_most_heat": [{"branch": 3, "at": "q = (1/17, 0, 0)", "equivalent_wavevectors": 6, "frequency_cm-1": 35, "speed_km_per_s": 5.3, "lifetime_ps": 88, "percent_of_heat": 4.9}, {"branch": 5, "at": "q = (1/17, 0, 1/3)", "equivalent_wavevectors": 12, "frequency_cm-1": 48, "speed_km_per_s": 4.8, "lifetime_ps": 45, "percent_of_heat": 3.7}, {"branch": 2, "at": "q = (1/17, 0, 1/3)", "equivalent_wavevectors": 12, "frequency_cm-1": 33, "speed_km_per_s": 3.4, "lifetime_ps": 81, "percent_of_heat": 3.4}, {"branch": 1, "at": "q = (1/17, 0, 0)", "equivalent_wavevectors": 6, "frequency_cm-1": 17, "speed_km_per_s": 2.7, "lifetime_ps": 220, "percent_of_heat": 3.1}, {"branch": 2, "at": "q = (1/17, 0, 0)", "equivalent_wavevectors": 6, "frequency_cm-1": 21, "speed_km_per_s": 3.2, "lifetime_ps": 140, "percent_of_heat": 2.8}, {"branch": 5, "at": "q = (0, 0, 1/3)", "equivalent_wavevectors": 2, "frequency_cm-1": 41, "speed_km_per_s": 5.9, "lifetime_ps": 73, "percent_of_heat": 2.1}, {"branch": 1, "at": "q = (1/17, 0, 1/3)", "equivalent_wavevectors": 12, "frequency_cm-1": 27, "speed_km_per_s": 2.9, "lifetime_ps": 65, "percent_of_heat": 1.9}, {"branch": 5, "at": "q = (1/17, 1/17, 1/3)", "equivalent_wavevectors": 12, "frequency_cm-1": 65, "speed_km_per_s": 4.5, "lifetime_ps": 28, "percent_of_heat": 1.7}], "heat_capacity_weighted_anharmonic_linewidth_percent_of_frequency": 1.7, "cubic_forces_at_classical_thermal_displacements_percent_of_harmonic": 17, "four_phonon_percent_of_heat_carrying_phonons_scattering": 6, "tunnelling_percent_of_conductivity": 1}, "ground_state": {"method": "r²SCAN", "program": "dft", "energy_above_hull_meV_per_atom": 0, "magnetic_order": "none"}, "notes_on_the_results": {"notes": ["The conductivity would be 7% higher without four-phonon scattering, and 6% lower in the relaxation-time approximation.", "Our own correction for the longest sound waves, which phono3py's mesh samples poorly, gives 10% of the conductivity.", "By the fitted force constants, the lowest optical mode at Γ is 39 cm⁻¹, moving the atoms mostly perpendicular to c, with 65% of its kinetic energy on In and 28% on Sr; and the lowest mode of the waves that double the cell, at A, is 26 cm⁻¹, moving the atoms mostly perpendicular to c, with 67% of its kinetic energy on In and 26% on Sr. Under 40 cm⁻¹ the fit can be off by tens of cm⁻¹, and can hide a weak instability. A mode can be low because its atoms are heavy, so these shares needn't show which atom is held most loosely.", "A separate calculation of its harmonic spectrum, by frozen waves, found no imaginary mode at its own wavevectors.", "The remaining notes are on the crystal's structure and ground state.", "At its size, the gap in r²SCAN is typically 20 to 40% too narrow, by our tests, and can be under half the real one."]}, "run_times": {"this_property": ["Drawing of randomly displaced supercells: 1 s on 4 vCPUs (AMD EPYC).", "r²SCAN single point, 44 runs: from 11 s (30 atoms, 9 k-points) to 26 s (50 atoms, 6 k-points) on 4 vCPUs (AMD EPYC), summing to 14 min.", "r²SCAN single point, 28 runs: from 7 s to 27 s (both of those: 40 atoms, 10 k-points) on 16 vCPUs, summing to 5.5 min.", "r²SCAN DFPT permittivity and Born charges with their ground state (10 atoms, 363 k-points, further k-points of its own for the field's response): 22 s on 16 vCPUs (AMD EPYC).", "phono3py and FourPhonon, phonon Boltzmann transport with three-phonon scattering and randomly sampled four-phonon processes, after a fit of force constants to given forces (10 atoms, 867 three-phonon q-points): 5.0 min on 16 vCPUs (AMD EPYC).", "Together these used 3.9 vCPU-hours."]}}